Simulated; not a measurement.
{"property": "local vibrational modes of a defect", "host": "3C-SiC", "formula": "SiC", "defect": "C on a site of Si paired with C on a site of Si", "symbol": "C_Si–C_Si", "charge": "+1", "space_group_of_the_host": "F-43m", "series": ["Local modes of C on a site of Si paired with another defect, in 3C-SiC", "Local modes of C_Si–C_Si in 3C-SiC, by charge", "Local modes of C_Si–C_Si(+1) across hosts"], "method": "Every value is calculated by DFT, and not measured, in the plane-wave PAW program VASP 6.6.1, and is in the meta-GGA r²SCAN unless it's under another method's name. The cell has 90 sites, on the lattice of r²SCAN in our DFT code, with one mean-value k-point, a cutoff of 500 eV and the PAW files C_GW_new and Si. Its charge has a uniform background, and its forces no correction for that. Each run began with a rough one in PBEsol, from neutral atoms, whose mismatch in charge can set off a BRMIX warning there. The form and spin that it starts from were the lowest at this charge in HSE06, in a search of many sites, shapes and spins in our DFT code, on an earlier build, in which this charge is stable for some Fermi levels. That leaves out states whose carrier spreads into the host's bands. Such a search misses a lower form in about 4% of cases. r²SCAN relaxed that start, and moved each light atom (C#2 and C#1) by ±0.02 Å along three axes. The other force constants began as the perfect supercell's in r²SCAN, with guessed springs for new bonds. Those that a local mode needs were then calculated, by further moves along it, until at least 95% of it lay along calculated moves. That analysis is by our own code. To compare methods, the screened hybrid HSE06 and the GGAs PBEsol and RPBE were each set to relax the defect in that cell, and to move it there along the highest of those modes, up to three (only the highest of a degenerate set), allowing for a small change in their shape. All keep that one lattice. Each method's own would change its values. There is no dispersion term, spin–orbit coupling, temperature or zero-point expansion of the lattice.", "lab_check": "For modes of heavier atoms, r²SCAN passed a check against 45 measured lines in semiconductors, with none in an oxide. It found no mode for one. Its harmonic values of the rest were 2.0% off on average and 9% at worst, and its changes between defects in one host were 8% off, with the right sign in 269 of the 270 that were over 3%. HSE06 was about 2% off, and PBEsol and RPBE 3 to 4% too low. Over both H and heavier atoms, 45 isotope shifts were 4.6% off. Most of the measured lines were read in abstracts, reviews and tables, and no mode in a gap of the host's bands was among them.", "known_error": "In 95 defects in oxides, nitrides and other crystals with wide gaps, a cell of about twice this size changed local modes by 0.5% on average and 2.6% at most, but for one that relaxed otherwise. A 2×2×2 k-mesh changed those of about 120 defects by 0.2% on average and 3% at most. Harder PAW files at 950 eV changed 115 defects' modes by 0.5% on average and 7% at most. Moving every atom changed three defects' by at most 0.2%. A mode near a band's edge can count as local in one cell and not in another, and one can be missed if it's weakly localised, above all in a gap, or if it lies mostly on a displaced neighbour. Under 1,000 cm⁻¹ HSE06's values, which come from its forces, are now and then rough. ", "definitions": "A local mode here lies outside the perfect crystal's phonon bands (over 1% above their top, or in a gap and 2.5% clear of them), and has at least 30% of its kinetic energy on the light atoms and their neighbours. The defect's other atoms may have modes of their own, which are given apart, and only where they were calculated and lie over 2% above the bands. The point group is that of the atoms within about 3 Å of the defect, to 0.05 Å. Modes that it makes degenerate are given as one, at their mean, since the cell's shape and its k-points can split them, and can lower the point group too. Wavenumbers are harmonic unless they're called anharmonic, and are for each element's commonest isotope. Whether a mode shows in infrared absorption or Raman scattering isn't calculated. A light atom's force constants and own wavenumbers are with every other atom held, along its three principal axes, and aren't lines of a spectrum. Its quartiles are those of the wavenumbers among which its kinetic energy along that axis is shared once all atoms move. Inside the host's bands these are rough, since they rest mostly on the perfect crystal's force constants, and are no sharp lines. A small v is a vacancy.", "notes": ["In the search this charge was stable over less than 0.15 eV of Fermi levels in HSE06 and not stable in r²SCAN, so it may not occur in equilibrium.", "PBEsol has no value for a mode that may mix strongly with others in that method, or that it found unstable."], "structure_in_r²SCAN": {"shape": "One C lies on a 4-fold site of Si, with 4 C at 1.57 to 1.69 Å. One C lies 0.43 Å from a 4-fold site of Si, with 3 C at 1.54 Å. Those two atoms are 3.48 Å apart.", "point_group": "Cs", "atoms_Å": {"C#1": "0.000 0.000 0.000", "C#2": "-0.256 -2.455 -2.459", "C#3": "0.891 -3.176 -3.182", "C#4": "-0.978 -3.173 -1.304", "C#5": "-0.979 -1.301 -3.177", "C#6": "1.052 -0.826 -0.827", "C#7": "-0.980 0.944 -0.982", "C#8": "-0.978 -0.985 0.946", "C#9": "0.974 0.977 0.976"}, "largest_force_left_eV/Å": 0.007}, "electrons_in_r²SCAN": {"net_spin_μB": 1, "moments_in_the_atoms'_spheres_μB": {"C#6": 0.4}, "least_gap_within_one_spin_at_the_k_point_eV": 1.55, "energies_of_other_net_spins_above_it_unrelaxed_eV": {"3 μB": 2.08}}, "top_of_the_host's_phonon_bands_in_r²SCAN": "965 cm⁻¹, from the force constants of a perfect cell of 216 sites. Those lack the long-range field of the longest longitudinal optical waves, which may lie higher, or in a gap. Without that field a gap among the optical bands can also close, and a mode in it then isn't listed.", "local_modes": [{"r²SCAN_wavenumber_cm⁻¹": 994, "degeneracy": 1, "lies": "3% above the host's phonon bands, but so near them that the longest longitudinal optical waves, which the cell lacks, may reach it", "shares_of_its_kinetic_energy": {"C#2": 0.52, "C#3": 0.15, "C#5": 0.09, "C#4": 0.08}, "moves_for_a_longest_of_1": {"C#2": "-0.83 0.41 0.38", "C#3": "0.49 -0.17 -0.16", "C#4": "0.31 -0.15 -0.21", "C#5": "0.32 -0.24 -0.13", "C#6": "0.08 -0.04 -0.04", "C#8": "-0.02 0.01 0.04"}, "changes_of_bonds_with_those_moves": {"C#2–C#3": 1.51, "C#2–C#5": -0.79, "C#2–C#4": -0.72, "C#1–C#6": 0.13}, "direction_of_C#2's_move": "21° from a ⟨111⟩ direction", "isotopes_in_r²SCAN": [{"change": "¹³C in place of ¹²C at C#2 and C#1", "no_value": "It then mixes with other modes, or no longer counts as local."}], "by_method_cm⁻¹": {"r²SCAN": 994, "HSE06": 1029, "PBEsol": 994, "RPBE": 987}, "methods'_range_as_%_of_their_mean": 4.2}, {"r²SCAN_wavenumber_cm⁻¹": 984, "degeneracy": 1, "lies": "2% above the host's phonon bands, but so near them that the longest longitudinal optical waves, which the cell lacks, may reach it", "shares_of_its_kinetic_energy": {"C#2": 0.5, "C#4": 0.12, "C#5": 0.12, "C#3": 0.08}, "moves_for_a_longest_of_1": {"C#1": "0.01 0.05 -0.07", "C#2": "0.02 0.69 -0.72", "C#3": "-0.01 -0.28 0.28", "C#4": "-0.03 -0.27 0.41", "C#5": "0.01 -0.39 0.28", "C#6": "-0.01 -0.06 0.07", "C#7": "-0.05 0.02 0.08", "C#8": "0.05 -0.06 -0.03"}, "changes_of_bonds_with_those_moves": {"C#2–C#5": -1.27, "C#2–C#4": 1.32}, "direction_of_C#2's_move": "2° from a ⟨110⟩ direction", "isotopes_in_r²SCAN": [{"change": "¹³C in place of ¹²C at C#2 and C#1", "no_value": "It then mixes with other modes, or no longer counts as local."}], "by_method_cm⁻¹": {"r²SCAN": 984, "HSE06": 1019, "PBEsol": 984, "RPBE": 977}, "methods'_range_as_%_of_their_mean": 4.2}, {"r²SCAN_wavenumber_cm⁻¹": 699, "degeneracy": 1, "lies": "in the gap between the host's phonon bands, from 644 to 743 cm⁻¹", "motion": "It's mostly a motion of other atoms, with under a tenth of its kinetic energy on C#2 and C#1.", "shares_of_its_kinetic_energy": {"C#7": 0.32, "C#8": 0.17, "C#9": 0.09, "C#1": 0.04}, "moves_for_a_longest_of_1": {"C#1": "0.25 -0.21 -0.04", "C#2": "-0.04 -0.08 -0.08", "C#3": "0.12 0.06 0.17", "C#4": "-0.02 0.19 -0.06", "C#5": "-0.02 -0.03 0.12", "C#6": "0.03 -0.07 -0.01", "C#7": "-0.43 0.56 -0.71", "C#8": "-0.27 -0.55 0.40", "C#9": "0.40 0.16 0.28"}, "changes_of_bonds_with_those_moves": {"C#2–C#4": -0.11, "C#1–C#6": -0.25, "C#1–C#7": 1.22, "C#1–C#8": 0.75, "C#1–C#9": 0.49}, "isotopes_in_r²SCAN": [{"change": "¹³C in place of ¹²C at C#2 and C#1", "wavenumber_cm⁻¹": 698, "shift_cm⁻¹": -1.1}], "by_method_cm⁻¹": {"r²SCAN": 699, "HSE06": 721, "RPBE": 705}, "methods'_range_as_%_of_their_mean": 3.0}, {"r²SCAN_wavenumber_cm⁻¹": 689, "degeneracy": 1, "lies": "in the gap between the host's phonon bands, from 644 to 743 cm⁻¹", "shares_of_its_kinetic_energy": {"C#8": 0.33, "C#7": 0.21, "C#1": 0.15, "C#9": 0.04}, "moves_for_a_longest_of_1": {"C#1": "0.02 0.44 -0.52", "C#4": "-0.12 -0.07 -0.04", "C#5": "0.14 0.03 0.10", "C#6": "0.01 0.10 -0.08", "C#7": "0.58 -0.45 0.32", "C#8": "-0.68 -0.48 0.55", "C#9": "0.06 0.28 -0.21"}, "changes_of_bonds_with_those_moves": {"C#2–C#5": -0.11, "C#1–C#7": -1.32, "C#1–C#8": 1.55, "C#1–C#9": 0.12}, "isotopes_in_r²SCAN": [{"change": "¹³C in place of ¹²C at C#2 and C#1", "wavenumber_cm⁻¹": 685, "shift_cm⁻¹": -3.9}]}, {"r²SCAN_wavenumber_cm⁻¹": 666, "degeneracy": 1, "lies": "in the gap between the host's phonon bands, from 644 to 743 cm⁻¹", "motion": "It mainly stretches C#9–C#1.", "shares_of_its_kinetic_energy": {"C#9": 0.54, "C#1": 0.1, "C#8": 0.05, "C#7": 0.04}, "moves_for_a_longest_of_1": {"C#1": "-0.33 -0.20 -0.21", "C#3": "-0.01 -0.08 -0.09", "C#6": "-0.11 0.10 0.08", "C#7": "0.11 -0.19 0.15", "C#8": "0.13 0.16 -0.22", "C#9": "0.62 0.55 0.56"}, "changes_of_bonds_with_those_moves": {"C#1–C#6": -0.17, "C#1–C#7": -0.46, "C#1–C#8": -0.48, "C#1–C#9": 1.43}, "isotopes_in_r²SCAN": [{"change": "¹³C in place of ¹²C at C#2 and C#1", "wavenumber_cm⁻¹": 664, "shift_cm⁻¹": -2.3}, {"change": "¹³C in place of ¹²C at C#9", "no_value": "It then mixes with other modes, or no longer counts as local."}]}], "light_atoms_in_r²SCAN": [{"atom": "C#2", "neighbours_Å": {"C#3": 1.536, "C#5": 1.539, "C#4": 1.54}, "principal_axes": [{"axis": "0.84 -0.38 -0.40", "force_constant_eV/Å²": 29.9, "own_wavenumber_cm⁻¹": 823, "quartiles_cm⁻¹": [580, 990, 990]}, {"axis": "0.01 -0.71 0.70", "force_constant_eV/Å²": 29.2, "own_wavenumber_cm⁻¹": 813, "quartiles_cm⁻¹": [560, 980, 980]}, {"axis": "0.55 0.59 0.59", "force_constant_eV/Å²": 15.4, "own_wavenumber_cm⁻¹": 591, "quartiles_cm⁻¹": [470, 540, 730]}]}, {"atom": "C#1", "neighbours_Å": {"C#6": 1.573, "C#7": 1.678, "C#8": 1.68, "C#9": 1.689}, "principal_axes": [{"axis": "-0.74 0.48 0.46", "force_constant_eV/Å²": 26.5, "own_wavenumber_cm⁻¹": 775, "quartiles_cm⁻¹": [620, 830, 940]}, {"axis": "0.00 -0.69 0.72", "force_constant_eV/Å²": 21.2, "own_wavenumber_cm⁻¹": 693, "quartiles_cm⁻¹": [620, 640, 810]}, {"axis": "0.67 0.54 0.52", "force_constant_eV/Å²": 17.3, "own_wavenumber_cm⁻¹": 625, "quartiles_cm⁻¹": [520, 630, 670]}]}], "bonds_by_method_Å": {"mean from C#2 to C#3, C#5 and C#4": {"r²SCAN": 1.538, "HSE06": 1.529, "PBEsol": 1.537, "RPBE": 1.542}, "C#1–C#6": {"r²SCAN": 1.573, "HSE06": 1.57, "PBEsol": 1.568, "RPBE": 1.574}}, "host_crystal": {"primitive_cell_Å": ["2.1783 -2.1783 0.0000", "-2.1783 0.0000 -2.1783", "2.1783 2.1783 0.0000"], "supercell_matrices": {"90 sites": [[1, 2, 4], [-1, 3, 1], [-4, -3, -2]]}}, "run_times": ["r²SCAN relaxation, force constants and local modes, in VASP, in the small cell (90 atoms): 9,404 s on 16 vCPUs (AMD EPYC).", "HSE06 relaxation and displacements, in VASP, in the small cell (90 atoms): 1,439 s on 32 vCPUs (Intel Xeon).", "PBEsol relaxation and displacements, in VASP, in the small cell (90 atoms): 583 s on 16 vCPUs (Intel Xeon).", "RPBE relaxation and displacements, in VASP, in the small cell (90 atoms): 570 s on 16 vCPUs (AMD EPYC).", "r²SCAN single point at another spin, in VASP, in the small cell (90 atoms): 150 s on 16 vCPUs (AMD EPYC)."]}